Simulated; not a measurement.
{"material": "P2₁ HfZrO₄(001) [ferroelectric hafnia (100)] on P4₂/mcm AgTaF₆(001)", "family": "junctions of semiconductors and insulators", "design": {"substrate": "AgTaF6", "film": "HfZrO4 P2_1", "fit": 1}, "method": "One abrupt interface between two stoichiometric slabs in vacuum, at 0 K, with the film strained to the substrate. Indices are on the axes of each space group's standard setting. Each crystal was relaxed beforehand in r²SCAN+rVV10 in VASP. The learned potential PET-MAD ranked its faces and endings, and with D3 chose the arrangement, and but for magnetic metals and some other magnets set the film's thinning and inner displacements and each slab's far face, which DFT holds as they are. r²SCAN+rVV10 in our DFT code (PAW, 480 eV, dipole correction) relaxed up to 6 Å on each side of the interface, and the same atoms of each slab alone, for up to three pairs of endings. The values are those of the pair with the highest work of separation less the cost of its two cuts, which is the potential's less what the bare slabs gain in DFT. Band edges are those of the unstrained bulk crystals in HSE06, plus any spin–orbit shift from r²SCAN in VASP, lined up by the atoms' potentials in each slab's middle, and followed to the interface along any field there.", "check_against_measurements": {"summary": "The valence offsets were compared with published measurements on 103 pairs, whatever face was measured, and the conduction offsets on 40, many of them derived from measured gaps. They were 0.91 and 0.93 eV off (root mean square). Half of the valence offsets were within 0.38 eV, but 19 missed by over 1 eV, and the worst by 3.9 eV. Sorted afterwards, those with a face that is said to be made neutral by a partly filled plane, or with a warning of a field, did no better than predicting no change, and those with a gap of over 6 eV were about 1.2 eV off. The work and the dipole are unchecked. About a fifth of the library was added after this comparison: most of its magnets, ordered alloys and semimetals, every crystal of over 24 atoms, and those with Pr, Nd or a noble gas.", "properties": {"valence offset": {"bar": "missed, with a mean error in a change of 0.92 eV, against a bar of 0.35 and 1.76 for predicting no change", "least_change_taken_as_resolved": "0.95 eV"}, "conduction offset": {"bar": "missed, with a mean error in a change of 0.70 eV, against a bar of 0.35 and 1.42 for predicting no change", "least_change_taken_as_resolved": "0.95 eV"}}}, "warnings": ["Under this face, HfZrO₄'s ordered cell has planes with unlike shares of Hf and Zr, where a random alloy's are alike. So its bare levels and the values belong to this ordering and ending, and needn't be the alloy's.", "HfZrO₄ is a small ordered cell, which stands for a crystal whose mixed atoms are usually disordered. Its gap and band edges may differ from a random one's by a few tenths of an eV.", "Nothing tests how far the two crystals would react in time, or whether this interface could be grown. Other faces, endings or oxygen contents can give very different values."], "caution": "Some of these results are doubtful; see the notes after them.", "substrate": {"formula": "AgTaF6", "space_group": "P4_2/mcm", "lattice_lengths_A": [4.951, 4.951, 9.277], "face": "(001)", "cells_in_the_ending": 2, "outer_planes_before_relaxing": "Ag, F₄ at 1.0 Å, Ta₂F₄ at 2.3 Å", "on_the_relaxed_bare_face": "each element's outermost atom lies at a depth of 0.0 Å for F, 0.3 Å for Ag and 1.5 Å for Ta", "hse06_gap_eV": 5.2, "r2scan_rvv10_gap_without_spin_orbit_coupling_eV": 3.81, "spin_orbit_coupling_included": true, "bare_ionisation_energy_eV": 8.25, "bare_electron_affinity_eV": 3.06}, "film": {"formula": "HfZrO4", "space_group": "P2_1", "lattice_lengths_A": [5.039, 5.06, 5.247], "face": "(001)", "cells_in_the_ending": 1, "outer_planes_before_relaxing": "O, O at 0.5 Å, Zr at 1.1 Å, Zr at 1.4 Å (the cut goes through a plane of O₂, and leaves it partly filled, with O)", "on_the_relaxed_bare_face": "each element's outermost atom lies at a depth of 0.0 Å for O, 1.0 Å for Zr and 3.6 Å for Hf", "note": "The lattice lengths are the unstrained crystal's, and the bare levels the strained film's.", "hse06_gap_eV": 5.72, "r2scan_rvv10_gap_without_spin_orbit_coupling_eV": 4.6, "spin_orbit_coupling_included": true, "bare_ionisation_energy_eV": 8.59, "bare_electron_affinity_eV": 2.87}, "fit": "2 cells of HfZrO₄(001) on 2 of AgTaF₆(001), with [100] along [100], in 49.0 Å² and 160 atoms; the film is strained by −1.8% and −2.2% in the plane and +1.7% along its normal", "values": {"valence_offset_eV": -0.09, "conduction_offset_eV": 0.43, "work_of_separation_J_per_m2": 1.55, "shortest_distance_across_A": 1.96, "interface_dipole_eV": 0.25, "alignment": "between types I and II, as the two valence edges are nearly level"}, "standard_errors": {}, "definitions": {"valence_offset_eV": "The film's valence edge less the substrate's.", "conduction_offset_eV": "The film's conduction edge less the substrate's.", "work_of_separation_J_per_m2": "The energy to part the interface into two relaxed slabs, with the film still strained.", "shortest_distance_across_A": "The shortest distance between an atom of the substrate and one of the film.", "interface_dipole_eV": "How far joining raises the film's levels against the substrate's, from where a common vacuum level puts them."}, "search": ["the learned potential PET-MAD, with D3's dispersion, relaxed 32 placings of 2 pairs of endings, and has a work of separation of 1.48 J/m² for this one", "AgTaF₆(001) is made neutral by a partly filled outer plane, and ends, before relaxing and in 2 cells of its face, in Ag, F₄ at 1.0 Å, Ta₂F₄ at 2.3 Å", "HfZrO₄ ends, before relaxing and in one cell of its face, in O, O at 0.5 Å, Zr at 1.1 Å, Zr at 1.4 Å (the cut goes through a plane of O₂, and leaves it partly filled, with O)", "HfZrO₄'s indices are on its ordered cell's axes, and its (001) is the (100) face of its parent ferroelectric hafnia", "HfZrO₄ is chiral, and the search may have laid it in either hand"], "other_endings": ["in the same DFT with HfZrO₄ ending in O, O at 0.5 Å, Hf at 1.0 Å, Hf at 1.4 Å (the cut goes through a plane of O₂, and leaves it partly filled, with O), which ranks 0.79 J/m² behind: valence offset −0.01 eV, conduction offset +0.51 eV, dipole +0.48 eV and work of separation 0.76 J/m², with a bare ionisation energy of 8.74 eV for HfZrO₄ and O–Ag nearest across (its joined cell's furthest atom, of F, moved 1.12 Å; less sure, for a rearranged bare slab)"], "bonding": "shortest distance across 1.96 Å (O–Ta, the film's atom first); contacts within 1.17 times their covalent radii and 0.7 Å of both atoms' shortest: O–Ta 4.1 per nm² at 1.96–1.98 Å, Zr–F 12.2 per nm² at 2.16–2.32 Å, O–Ag 2.0 per nm² at 2.20 Å", "structure": {"cell_A": [[4.951, 0.0, 0.0], [0.0, 9.902, 0.0], [0.0, 0.0, 51.84]], "symbols": "Ag F F F F Ta F F Ta F F F F F F Ag Ag F F F F Ta F F Ta F F F F F F Ag Ag F F F F Ta F F Ta F F F F F F Ag Ag F F F F Ta F F Ta F F F F F F Ag O O Hf Hf O O O O Zr Zr O O O O Hf Hf O O O O Zr Zr O O O O Hf Hf O O O O Zr Zr O O O O Hf Hf O O O O Zr Zr O O O O Hf Hf O O O O Zr Zr O O O O Hf Hf O O O O Zr Zr O O O O Hf Hf O O O O Zr Zr O O O O Hf Hf O O O O Zr Zr O O", "substrate_atoms": 64, "positions_from_the_learned_potential_A": [[4.94, 9.87, 6.81], [3.44, 8.21, 6.78], [1.56, 6.42, 6.87], [3.38, 3.41, 6.88], [1.52, 1.6, 6.8], [2.57, 7.23, 8.21], [1.3, 8.68, 8.37], [3.93, 5.93, 8.29], [2.38, 2.61, 8.23], [1.01, 3.9, 8.31], [3.67, 1.17, 8.4], [1.63, 6.36, 9.6], [3.62, 8.28, 9.44], [1.35, 1.55, 9.47], [3.32, 3.49, 9.61], [4.92, 9.88, 10.62], [4.94, 4.94, 10.59], [1.52, 8.39, 11.58], [3.44, 6.47, 11.58], [1.52, 3.44, 11.58], [3.44, 1.52, 11.58], [2.48, 7.43, 12.92], [3.83, 8.78, 12.92], [1.12, 6.07, 12.92], [2.48, 2.48, 12.92], [3.83, 3.83, 12.92], [1.12, 1.12, 12.92], [3.44, 6.47, 14.26], [1.52, 8.39, 14.26], [3.44, 1.52, 14.26], [1.52, 3.44, 14.26], [0.0, 0.0, 15.24], [0.0, 4.95, 15.24], [3.44, 8.39, 16.22], [1.52, 6.47, 16.22], [3.44, 3.44, 16.22], [1.52, 1.52, 16.22], [2.48, 7.43, 17.56], [1.12, 8.78, 17.56], [3.83, 6.07, 17.56], [2.48, 2.48, 17.56], [1.12, 3.83, 17.56], [3.83, 1.12, 17.56], [1.59, 6.43, 18.92], [3.44, 8.34, 18.92], [1.6, 1.52, 18.96], [3.48, 3.39, 18.9], [4.52, 0.41, 19.93], [4.67, 5.24, 19.76], [0.78, 8.47, 20.95], [3.43, 6.86, 21.54], [0.59, 3.28, 21.04], [3.43, 1.77, 21.71], [1.95, 7.81, 22.29], [2.99, 9.22, 21.58], [1.15, 6.15, 21.61], [1.88, 2.63, 22.33], [2.74, 4.08, 21.39], [1.03, 1.0, 21.83], [2.35, 6.15, 23.87], [0.21, 7.83, 23.34], [2.31, 1.18, 23.94], [0.19, 2.79, 23.43], [4.42, 5.01, 22.64], [2.77, 1.09, 45.06], [0.24, 8.32, 44.87], [3.95, 9.72, 44.12], [1.57, 7.18, 43.91], [0.51, 0.68, 43.23], [2.88, 8.49, 42.96], [2.89, 1.06, 42.44], [0.57, 8.01, 42.07], [1.58, 9.72, 41.47], [3.91, 7.23, 41.15], [4.87, 0.5, 40.58], [2.56, 8.48, 40.11], [2.54, 1.05, 39.83], [4.86, 7.9, 39.31], [3.89, 9.72, 38.81], [1.61, 7.25, 38.45], [0.64, 0.48, 37.95], [2.97, 8.5, 37.39], [2.97, 1.07, 37.23], [0.67, 7.89, 36.66], [1.6, 9.74, 36.14], [3.9, 7.26, 35.79], [4.84, 0.46, 35.27], [2.54, 8.49, 34.7], [2.54, 1.07, 34.54], [4.86, 7.9, 33.98], [3.89, 9.72, 33.47], [1.61, 7.25, 33.12], [0.64, 0.48, 32.61], [2.97, 8.5, 32.06], [2.97, 1.07, 31.89], [0.67, 7.89, 31.32], [1.61, 9.74, 30.8], [3.9, 7.26, 30.46], [4.84, 0.46, 29.94], [2.54, 8.5, 29.37], [2.54, 1.08, 29.2], [4.86, 7.91, 28.65], [3.88, 9.73, 28.14], [1.62, 7.25, 27.8], [0.64, 0.49, 27.31], [2.95, 8.5, 26.73], [2.92, 1.08, 26.54], [0.63, 7.92, 26.01], [1.52, 9.74, 25.46], [3.92, 7.29, 25.13], [4.79, 0.49, 24.72], [2.57, 8.51, 24.01], [2.77, 6.04, 45.06], [0.24, 3.37, 44.87], [3.95, 4.77, 44.12], [1.57, 2.23, 43.91], [0.51, 5.63, 43.23], [2.88, 3.54, 42.96], [2.89, 6.01, 42.44], [0.57, 3.06, 42.07], [1.58, 4.77, 41.47], [3.91, 2.28, 41.15], [4.87, 5.45, 40.58], [2.56, 3.53, 40.11], [2.54, 6.01, 39.83], [4.86, 2.95, 39.31], [3.89, 4.77, 38.81], [1.61, 2.29, 38.45], [0.64, 5.43, 37.95], [2.97, 3.54, 37.39], [2.97, 6.02, 37.23], [0.67, 2.94, 36.66], [1.6, 4.79, 36.14], [3.9, 2.31, 35.79], [4.84, 5.41, 35.27], [2.54, 3.54, 34.7], [2.54, 6.02, 34.54], [4.86, 2.95, 33.98], [3.89, 4.77, 33.47], [1.61, 2.29, 33.12], [0.64, 5.43, 32.61], [2.97, 3.54, 32.06], [2.97, 6.02, 31.89], [0.67, 2.94, 31.32], [1.61, 4.79, 30.8], [3.9, 2.31, 30.46], [4.84, 5.41, 29.94], [2.54, 3.55, 29.37], [2.55, 6.03, 29.19], [4.86, 2.96, 28.65], [3.9, 4.78, 28.13], [1.61, 2.31, 27.8], [0.66, 5.43, 27.3], [2.96, 3.55, 26.72], [2.94, 6.05, 26.5], [0.64, 2.97, 26.0], [1.58, 4.77, 25.46], [3.93, 2.24, 25.15], [4.84, 5.49, 24.74], [2.59, 3.52, 23.95]], "relaxed_positions_A": [[4.94, 9.87, 6.81], [3.44, 8.21, 6.78], [1.56, 6.42, 6.87], [3.38, 3.41, 6.88], [1.52, 1.6, 6.8], [2.57, 7.23, 8.21], [1.3, 8.68, 8.37], [3.93, 5.93, 8.29], [2.38, 2.61, 8.23], [1.01, 3.9, 8.31], [3.67, 1.17, 8.4], [1.63, 6.36, 9.6], [3.62, 8.28, 9.44], [1.35, 1.55, 9.47], [3.32, 3.49, 9.61], [4.92, 9.88, 10.62], [4.94, 4.94, 10.59], [1.52, 8.39, 11.58], [3.44, 6.47, 11.58], [1.52, 3.44, 11.58], [3.44, 1.52, 11.58], [2.48, 7.43, 12.92], [3.83, 8.78, 12.92], [1.12, 6.07, 12.92], [2.48, 2.48, 12.92], [3.83, 3.83, 12.92], [1.12, 1.12, 12.92], [3.44, 6.47, 14.26], [1.52, 8.39, 14.26], [3.44, 1.52, 14.26], [1.52, 3.44, 14.26], [0.0, 0.0, 15.24], [0.0, 4.95, 15.24], [3.44, 8.39, 16.22], [1.52, 6.47, 16.22], [3.44, 3.44, 16.22], [1.52, 1.52, 16.22], [2.48, 7.43, 17.56], [1.12, 8.78, 17.56], [3.83, 6.07, 17.56], [2.48, 2.48, 17.56], [1.12, 3.83, 17.56], [3.83, 1.12, 17.56], [1.58, 6.43, 18.91], [3.44, 8.34, 18.92], [1.59, 1.52, 18.95], [3.47, 3.4, 18.89], [4.52, 0.42, 19.93], [4.66, 5.25, 19.79], [0.79, 8.49, 20.94], [3.43, 6.86, 21.52], [0.57, 3.26, 21.03], [3.41, 1.78, 21.66], [1.96, 7.82, 22.27], [3.01, 9.22, 21.58], [1.15, 6.17, 21.6], [1.87, 2.62, 22.32], [2.71, 4.1, 21.4], [1.02, 0.98, 21.84], [2.37, 6.13, 23.85], [0.2, 7.82, 23.33], [2.32, 1.17, 23.93], [0.17, 2.76, 23.42], [4.44, 4.99, 22.63], [2.77, 1.1, 45.06], [0.24, 8.32, 44.86], [3.95, 9.72, 44.11], [1.57, 7.19, 43.9], [0.5, 0.68, 43.22], [2.88, 8.49, 42.95], [2.88, 1.07, 42.44], [0.57, 8.01, 42.06], [1.58, 9.73, 41.46], [3.91, 7.24, 41.14], [4.87, 0.51, 40.57], [2.56, 8.49, 40.1], [2.54, 1.06, 39.82], [4.86, 7.9, 39.31], [3.89, 9.72, 38.8], [1.61, 7.25, 38.45], [0.64, 0.48, 37.94], [2.97, 8.5, 37.39], [2.96, 1.07, 37.22], [0.66, 7.89, 36.65], [1.6, 9.74, 36.13], [3.9, 7.27, 35.78], [4.84, 0.46, 35.26], [2.54, 8.5, 34.69], [2.54, 1.07, 34.53], [4.86, 7.9, 33.97], [3.89, 9.72, 33.47], [1.61, 7.25, 33.11], [0.64, 0.48, 32.6], [2.97, 8.5, 32.05], [2.97, 1.07, 31.89], [0.67, 7.89, 31.32], [1.6, 9.74, 30.8], [3.9, 7.27, 30.45], [4.84, 0.46, 29.93], [2.54, 8.5, 29.37], [2.54, 1.08, 29.2], [4.86, 7.9, 28.63], [3.89, 9.74, 28.13], [1.62, 7.26, 27.79], [0.65, 0.48, 27.32], [2.96, 8.51, 26.72], [2.92, 1.09, 26.55], [0.64, 7.91, 26.0], [1.53, 9.73, 25.46], [3.93, 7.3, 25.12], [4.78, 0.46, 24.75], [2.56, 8.5, 24.0], [2.77, 6.05, 45.06], [0.24, 3.37, 44.86], [3.95, 4.77, 44.11], [1.57, 2.24, 43.9], [0.5, 5.63, 43.22], [2.88, 3.54, 42.95], [2.88, 6.02, 42.44], [0.57, 3.06, 42.06], [1.58, 4.78, 41.46], [3.91, 2.29, 41.14], [4.87, 5.46, 40.57], [2.56, 3.54, 40.1], [2.54, 6.01, 39.82], [4.86, 2.95, 39.31], [3.89, 4.77, 38.8], [1.61, 2.3, 38.45], [0.64, 5.43, 37.94], [2.97, 3.55, 37.39], [2.96, 6.02, 37.22], [0.66, 2.94, 36.65], [1.6, 4.79, 36.13], [3.9, 2.32, 35.78], [4.84, 5.42, 35.26], [2.54, 3.55, 34.69], [2.54, 6.02, 34.53], [4.86, 2.95, 33.97], [3.89, 4.77, 33.47], [1.61, 2.3, 33.11], [0.64, 5.43, 32.6], [2.97, 3.55, 32.05], [2.97, 6.02, 31.89], [0.67, 2.94, 31.32], [1.6, 4.79, 30.8], [3.9, 2.32, 30.45], [4.84, 5.42, 29.93], [2.54, 3.56, 29.36], [2.55, 6.03, 29.19], [4.85, 2.96, 28.64], [3.9, 4.79, 28.12], [1.61, 2.32, 27.8], [0.68, 5.41, 27.3], [2.96, 3.56, 26.71], [2.95, 6.05, 26.5], [0.65, 2.96, 25.99], [1.59, 4.78, 25.45], [3.93, 2.23, 25.15], [4.83, 5.48, 24.74], [2.58, 3.51, 23.95]], "largest_force_eV_per_A": 0.073}, "notes_on_the_results": {"warnings": ["AgTaF₆'s bare levels, and so the dipole, are those of its partly filled plane, and may be far from a real surface's. So may the line-up, where the crystals hardly bond.", "HfZrO₄'s bare levels, and so the dipole, are those of its partly filled plane, and may be far from a real surface's. So may the line-up, where the crystals hardly bond.", "The joined cell has rearranged, moving an atom of Ag in AgTaF₆ by 2.0 Å, and another search could end elsewhere.", "Alone, the slab of AgTaF₆ has rearranged, moving an atom of F by 1.2 Å. Its bare levels are that slab's, and the work is measured against it."]}, "run_times": ["structure search with the learned potential PET-MAD and D3 (160 atoms): 351 s on 16 vCPUs (Intel Xeon).", "r²SCAN+rVV10 potentials and edges of a bulk crystal in our DFT code, 2 runs (12 to 16 atoms): 7 to 9 s each on 16 vCPUs (AMD EPYC).", "HSE06 band edges of a bulk crystal in our DFT code, 2 runs (12 to 16 atoms): 9 to 15 s each on 16 vCPUs (AMD EPYC, Intel Xeon).", "r²SCAN+rVV10 relaxation of a slab in our DFT code, 5 runs (64 to 160 atoms): 79 to 620 s each on 16 vCPUs (Intel Xeon).", "r²SCAN+rVV10 single point of a slab in our DFT code, 5 runs (64 to 160 atoms): 35 to 220 s each on 16 vCPUs (Intel Xeon)."]}